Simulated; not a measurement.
{"formula": "CsCmSiS4", "space_group": "Pnma", "property": "orbital make-up of the electronic states", "method": {"name": "r²SCAN+rVV10, with Löwdin's projections of the states", "program": "our DFT code", "known_error": "In our tests on 61 crystals, our DFT code and VASP agreed within 0.05 eV on a centre and 1 point on a share nine times in ten, but another choice of orbitals often changes a share by 10 to 60% of itself, and typically moves a centre by 0.1 eV, or by 0.3 for an early metal's d and 0.7 for a metal's p."}, "notes": ["Our DFT code projects the states on free atoms' orbitals, made orthogonal by Löwdin's method, and our own script averages over energy, so counts and shares are approximate.", "A shell's centre is the mean energy of the middle 80% of its filled states, over all its element's atoms, and its marks are the means around their 10% and 90% points. Its count includes its share of the bonds, so a formally empty shell has one too.", "Energies are from the valence-band top, and states are counted down to −12 eV, or −17 for Cs 5p, Cm 6d, Si 3p and S 3p. A shell may have gaps between its marks, so its centre is a mean and needn't be a level. Weight in a distant band can pull a mark far out, and the centre too.", "In reality the 5f states of Cm are much changed by spin–orbit coupling and by correlation, which are left out, so their figures are only a rough guide.", "The shares of the highest filled and the lowest empty state are means over any states that are degenerate with them. Those within 0.3 eV can differ, since a flatter band nearby can outweigh that state.", "The rest of the states lies in shells that aren't named, such as most elements' outer s, or in no orbital, as between the atoms. Most metals' empty p shells aren't projected on, so their neighbours' counts and shares take in part of that weight.", "The empty d shell of Cs isn't projected on, so the other atoms' shares take in part of that weight.", "The d shell of Cm is wide enough to take in part of the neighbours' states, so its weight in the filled states can be too high.", "These states are calculated without spin–orbit coupling, which would split Cs 5p.", "The remaining notes are on the crystal's structure and ground state.", "Nearly all the compounds of Cm from which the hull is built are copies of like elements' compounds, so a missing competing phase is likelier than usual.", "The gap in r²SCAN+rVV10 is typically 20 to 30% too narrow, by our tests.", "With spin–orbit coupling a gap in r²SCAN+rVV10 is usually too narrow, so it needn't be nearer the real one than the gap without.", "r²SCAN+rVV10 can choose the wrong magnetic order, or give one to a crystal that really has none."], "caution": "The crystal's structure or ground state is in some doubt; see the notes after the results.", "values": {"filled_shells": {"Cs 5p": {"electrons_per_atom": 6.0, "centre_eV": -7.44, "lower_mark_eV": -7.6, "upper_mark_eV": -6.9}, "Cm 6d": {"electrons_per_atom": 1.8, "centre_eV": null, "lower_mark_eV": null, "upper_mark_eV": -0.8}, "Cm 5f": {"electrons_per_atom": 7.1, "centre_eV": -2.2, "lower_mark_eV": -2.5, "upper_mark_eV": -1.4}, "Si 3p": {"electrons_per_atom": 2.2, "centre_eV": null, "lower_mark_eV": null, "upper_mark_eV": -2.9}, "S 3p": {"electrons_per_atom": 4.7, "centre_eV": -1.88, "lower_mark_eV": -4.5, "upper_mark_eV": -0.4}}, "shares_within_0.3_eV_of_the_valence_band_top_percent": {"S 3p": 90, "Cm 5f": 5, "Cm 6d": 2, "the rest": 3}, "shares_within_0.3_eV_of_the_conduction_band_bottom_percent": {"Cm 5f": 91, "Cm 6d": 3, "S 3p": 2, "Si 3p": 1, "the rest": 3}, "shares_of_the_highest_filled_state_percent": {"S 3p": 93, "Cm 5f": 4, "Cm 6d": 1, "the rest": 2}, "shares_of_the_lowest_empty_state_percent": {"Cm 5f": 77, "Cm 6d": 13, "S 3p": 2, "Si 3p": 2, "the rest": 7}}, "structure": {"cell": {"a": 17.667, "b": 6.665, "c": 6.368}, "sites": [["Cs", "4c", 0.2179, 0.25, 0.0048], ["Cm", "4c", 0.4777, 0.25, 0.2062], ["Si", "4c", 0.415, 0.25, 0.7104], ["S", "4c", 0.0305, 0.25, 0.8785], ["S", "4c", 0.3435, 0.25, 0.4476], ["S", "8d", 0.1026, 0.4995, 0.4126]], "relaxed_in": "r²SCAN+rVV10", "starting_structure": "a guess, made by putting other elements into another crystal's structure, with its cell estimated from like compounds, by learned potentials and a fit to DFT's volumes"}, "ground_state": {"method": "r²SCAN+rVV10", "program": "our DFT code", "energy_above_hull_meV_per_atom": 6, "magnetic_order": "antiferromagnetic"}, "notes_on_the_results": {"notes": ["Part of Cm 6d lies far down, among the s bands, which pull its lower mark down to −12.1 eV, and can pull its centre too, which comes out at −3.65 eV, so neither is given as a value.", "Part of Si 3p lies far down, among the s bands, which pull its lower mark down to −12.0 eV, and can pull its centre too, which comes out at −6.51 eV, so neither is given as a value.", "The highest energy at which Cs 5p holds most of the states is −7.23 eV, and the next band begins 0.75 eV above that.", "The remaining notes are on the crystal's structure and ground state.", "The crystal lies 6 meV per atom above another structure of this formula, one built by analogy with a form of CsGdSiS₄, in space group P2_12_12_1."]}, "run_times": {"this_property": ["Our DFT code, r²SCAN+rVV10 single point with density of states (28 atoms, 48 k-points, 324-point k-mesh for the density of states, spin-polarised): 6.1 min on 16 vCPUs (Intel Xeon)."]}}